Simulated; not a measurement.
{"property": "local vibrational modes of a defect", "host": "wurtzite AlN", "formula": "AlN", "defect": "a vacancy of N paired with an interstitial H", "symbol": "v_N–H_i", "charge": "+2", "space_group_of_the_host": "P6_3mc", "series": ["Local modes of an interstitial H paired with another defect, in wurtzite AlN", "Local modes of v_N–H_i in wurtzite AlN, by charge", "Local modes of v_N–H_i(+2) across hosts"], "method": "Every value is calculated by DFT, and not measured, in the plane-wave PAW program VASP 6.6.1, and is in the meta-GGA r²SCAN unless it's under another method's name. The cell has 72 sites, on the lattice of r²SCAN in our DFT code, with one mean-value k-point, a cutoff of 500 eV and the PAW files Al, H_GW and N_GW_new. Its charge has a uniform background, and its forces no correction for that. Each run began with a rough one in PBEsol, from neutral atoms, whose mismatch in charge can set off a BRMIX warning there. The form and spin that it starts from were the lowest at this charge in HSE06, in a search of many sites, shapes and spins in our DFT code, on an earlier build, in which this charge is stable for some Fermi levels. That leaves out states whose carrier spreads into the host's bands. Such a search misses a lower form in about 4% of cases. r²SCAN relaxed that start, and moved the light atom (H#1) by ±0.02 Å along three axes. The other force constants began as the perfect supercell's in r²SCAN, with guessed springs for new bonds. Those that a local mode needs were then calculated, by further moves along it, until at least 95% of it lay along calculated moves. That analysis is by our own code. To compare methods, the screened hybrid HSE06 and the GGAs PBEsol and RPBE were each set to relax the defect in that cell, and to move it there along the highest of those modes, up to three (only the highest of a degenerate set), allowing for a small change in their shape. All keep that one lattice. Each method's own would change its values. There is no dispersion term, spin–orbit coupling, temperature or zero-point expansion of the lattice.", "lab_check": "For modes of H, r²SCAN passed a check against 43 measured lines, mostly stretches, in Si, Ge, III–V and II–VI compounds and oxides. Taking the anharmonic fundamental where one is given, it was 3.3% off on average and 12% at worst, and its changes between defects in one host were 15% off, with the right sign in all 61 that were over 3%. Ten of those stretches have only a harmonic value, which was 5% too high on average. With the same anharmonic shifts, HSE06 was about 4% off (mostly too high), PBEsol 6% (mostly too low) and RPBE 3%. Over both H and heavier atoms, 45 isotope shifts were 4.6% off. Most of the measured lines were read in abstracts, reviews and tables, and no mode in a gap of the host's bands was among them.", "known_error": "In 95 defects in oxides, nitrides and other crystals with wide gaps, a cell of about twice this size changed local modes by 0.5% on average and 2.6% at most, but for one that relaxed otherwise. A 2×2×2 k-mesh changed those of about 120 defects by 0.2% on average and 3% at most. Harder PAW files at 950 eV changed 115 defects' modes by 0.5% on average and 7% at most. Moving every atom changed three defects' by at most 0.2%. A mode near a band's edge can count as local in one cell and not in another, and one can be missed if it's weakly localised, above all in a gap, or if it lies mostly on a displaced neighbour. Under 1,000 cm⁻¹ HSE06's values, which come from its forces, are now and then rough. ", "definitions": "A local mode here lies outside the perfect crystal's phonon bands (over 1% above their top, or in a gap and 2.5% clear of them), and has at least 30% of its kinetic energy on the light atoms and their neighbours. The defect's other atoms may have modes of their own, which are given apart, and only where they were calculated and lie over 2% above the bands. The point group is that of the atoms within about 3 Å of the defect, to 0.05 Å. Modes that it makes degenerate are given as one, at their mean, since the cell's shape and its k-points can split them, and can lower the point group too. Wavenumbers are harmonic unless they're called anharmonic, and are for each element's commonest isotope. Whether a mode shows in infrared absorption or Raman scattering isn't calculated. A light atom's force constants and own wavenumbers are with every other atom held, along its three principal axes, and aren't lines of a spectrum. Its quartiles are those of the wavenumbers among which its kinetic energy along that axis is shared once all atoms move. Inside the host's bands these are rough, since they rest mostly on the perfect crystal's force constants, and are no sharp lines. A small v is a vacancy.", "notes": ["In the search the H simply filled the vacancy's site, so this is substitutional H."], "structure_in_r²SCAN": {"shape": "One H lies on a 4-fold site of N, with 3 Al at 2.01 Å.", "point_group": "C3v", "atoms_Å": {"H#1": "0.000 0.000 0.000", "Al#2": "-1.688 0.975 0.473", "Al#3": "0.002 -1.953 0.474", "Al#4": "1.692 0.978 0.474"}, "largest_force_left_eV/Å": 0.005}, "electrons_in_r²SCAN": {"net_spin_μB": 0, "least_gap_within_one_spin_at_the_k_point_eV": 4.88, "energies_of_other_net_spins_above_it_unrelaxed_eV": {"2 μB": 4.9}}, "top_of_the_host's_phonon_bands_in_r²SCAN": "898 cm⁻¹, from the force constants of a perfect cell of 160 sites. Those lack the long-range field of the longest longitudinal optical waves, which may lie higher, or in a gap. Without that field a gap among the optical bands can also close, and a mode in it then isn't listed.", "local_modes": [{"r²SCAN_wavenumber_cm⁻¹": 962, "degeneracy": 2, "split_in_this_cell_into_cm⁻¹": [963, 961], "lies": "7% above the host's phonon bands", "shares_of_its_kinetic_energy": {"H#1": 0.78}, "isotopes_in_r²SCAN": [{"change": "D in place of H at H#1", "no_value": "It then mixes with other modes, or no longer counts as local."}], "by_method_cm⁻¹": {"r²SCAN": 963, "HSE06": 958, "PBEsol": 925, "RPBE": 933}, "methods'_range_as_%_of_their_mean": 4.1}], "light_atoms_in_r²SCAN": [{"atom": "H#1", "neighbours_Å": {"Al#2": 2.006, "Al#3": 2.01, "Al#4": 2.011}, "principal_axes": [{"axis": "-0.96 0.29 0.02", "force_constant_eV/Å²": 3.13, "own_wavenumber_cm⁻¹": 918, "quartiles_cm⁻¹": [960, 960, 960]}, {"axis": "-0.30 -0.96 -0.01", "force_constant_eV/Å²": 3.1, "own_wavenumber_cm⁻¹": 915, "quartiles_cm⁻¹": [960, 960, 960]}, {"axis": "0.01 -0.02 1.00", "force_constant_eV/Å²": 2.69, "own_wavenumber_cm⁻¹": 852, "quartiles_cm⁻¹": [820, 890, 890]}], "harmonic_zero_point_energy_saved_by_D_meV": 48}], "bonds_by_method_Å": {"mean from H#1 to Al#2, Al#3 and Al#4": {"r²SCAN": 2.009, "HSE06": 2.023, "PBEsol": 2.024, "RPBE": 2.016}}, "host_crystal": {"primitive_cell_Å": ["3.1071 0.0000 0.0000", "-1.5536 2.6908 0.0000", "0.0000 0.0000 4.9789"], "supercell_matrices": {"72 sites": [[-3, -1, -1], [3, 1, -1], [0, -3, 1]]}}, "run_times": ["r²SCAN relaxation, force constants and local modes, in VASP, in the small cell (72 atoms): 1,194 s on 16 vCPUs (Intel Xeon).", "HSE06 relaxation and displacements, in VASP, in the small cell (72 atoms): 770 s on 16 vCPUs (AMD EPYC).", "PBEsol relaxation and displacements, in VASP, in the small cell (72 atoms): 156 s on 16 vCPUs (AMD EPYC).", "RPBE relaxation and displacements, in VASP, in the small cell (72 atoms): 267 s on 16 vCPUs (AMD EPYC).", "r²SCAN single point at another spin, in VASP, in the small cell (72 atoms): 123 s on 16 vCPUs (Intel Xeon)."]}